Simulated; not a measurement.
{"material": "P6₃/mmc Zn(0001) on F-43m SiGe(110)", "family": "metals on semiconductors and insulators", "design": {"substrate": "SiGe", "film": "Zn", "fit": 1}, "method": "One abrupt interface between two stoichiometric slabs in vacuum, at 0 K, with the film strained to the substrate. Indices are on the axes of each space group's standard setting. Each crystal was relaxed beforehand in r²SCAN+rVV10 in VASP. The learned potential PET-MAD ranked its faces and endings, and with D3 chose the arrangement, and but for magnetic metals and some other magnets set the film's thinning and inner displacements and each slab's far face, which DFT holds as they are. r²SCAN+rVV10 in our DFT code (PAW, 480 eV, dipole correction) relaxed up to 6 Å on each side of the interface, and the same atoms of each slab alone, for up to three pairs of endings. The values are those of the pair with the highest work of separation less the cost of its two cuts, which is the potential's less what the bare slabs gain in DFT. Band edges are those of the unstrained bulk crystals in HSE06, plus any spin–orbit shift from r²SCAN in VASP, lined up by the atoms' potentials in each slab's middle, and followed to the interface along any field there.", "check_against_measurements": {"summary": "The barriers were compared with published measurements on 249 pairs, whatever face was measured and with a pair's two barriers related by its measured gap, and were 0.45 eV off for electrons and 0.53 for holes (root mean square), with the largest misses on wide gaps. Their differences between two substrates under one metal beat predicting none, though for electrons only narrowly without the gaps of over 5 eV, but those between two metals on one substrate didn't: they were 0.44 eV off against 0.38, though 70% of those measured at 0.2 eV or more had the right sign. The works were compared with those of 62 pairs, mostly from liquid drops on ceramics or glass and then raised by 28% (the median by which the solid metals' calculated surface energies exceed their liquids' measured surface tensions), and were 0.76 J/m² too high on average, most of all on nitrides, SiC and diamond, and their differences were worse than predicting none (1.04 against 0.54 J/m²). The dipole is unchecked. Where two metals' barriers were calculated to differ by 0.65 eV or more, the measured difference was typically a third of that, so a ranking of metals is the calculation's, and may not hold in real contacts. The 25 electron barriers that were calculated at 0.6 eV or less, with 1.5 eV or more for holes, were 0.5 eV too low on average. About a fifth of the library was added after this comparison: most of its magnets, ordered alloys and semimetals, every crystal of over 24 atoms, and those with Pr, Nd or a noble gas. Eleven electron barriers with those metals, seven of them Cr's, were then 0.77 eV off, or 0.43 without Cr on BN, which was 2.2 eV too low. Three more were stopped unfinished.", "properties": {"electron barrier": {"bar": "missed, with an error in a change of substrate of 0.63 eV, against a bar of 0.40 and 1.31 for predicting no change", "least_change_taken_as_resolved": "0.65 eV"}, "hole barrier": {"bar": "missed, with an error in a change of substrate of 0.80 eV, against a bar of 0.40 and 1.71 for predicting no change", "least_change_taken_as_resolved": "0.8 eV"}}, "failed": {"a barrier's change between two metals on one substrate": "an error of 0.44 eV, against a bar of 0.40 and 0.38 for predicting no change", "work of separation": "an error in a change of 1.04 J/m², against a bar of 0.45 and 0.54 for predicting no change"}}, "warnings": ["Nothing tests how far the two crystals would react in time, or whether this interface could be grown. Other faces, endings or oxygen contents can give very different values."], "caution": "Some of these results are doubtful; see the notes after them.", "substrate": {"formula": "SiGe", "space_group": "F-43m", "lattice_lengths_A": [5.53, 5.53, 5.53], "face": "(110)", "cells_in_the_ending": 1, "outer_planes_before_relaxing": "SiGe, SiGe at 2.0 Å", "on_the_relaxed_bare_face": "each element's outermost atom lies at a depth of 0.0 Å for Ge and 0.8 Å for Si", "hse06_gap_eV": 1.01, "r2scan_rvv10_gap_without_spin_orbit_coupling_eV": 0.72, "spin_orbit_coupling_included": true, "bare_ionisation_energy_eV": 5.17, "bare_electron_affinity_eV": 4.16}, "film": {"formula": "Zn", "space_group": "P6_3/mmc", "lattice_lengths_A": [2.628, 2.628, 4.727], "face": "(0001)", "cells_in_the_ending": 1, "outer_planes_before_relaxing": "Zn, Zn at 2.4 Å", "note": "The lattice lengths are the unstrained crystal's, and the bare levels the strained film's.", "bare_work_function_eV": 4.26}, "fit": "11 cells of Zn(0001) on 3 of SiGe(110), with [5-4-10] along [1-1-2], in 64.9 Å² and 133 atoms; the film is strained by +2.6% and −3.8% in the plane and +1.8% along its normal", "values": {"electron_barrier_eV": 0.84, "hole_barrier_eV": 0.17, "work_of_separation_J_per_m2": 1.32, "shortest_distance_across_A": 2.41, "interface_dipole_eV": -0.75}, "standard_errors": {"electron_barrier_eV": 0.2, "hole_barrier_eV": 0.2, "interface_dipole_eV": 0.2}, "definitions": {"electron_barrier_eV": "The substrate's conduction edge less the Fermi level.", "hole_barrier_eV": "The Fermi level less the substrate's valence edge.", "work_of_separation_J_per_m2": "The energy to part the interface into two relaxed slabs, with the film still strained.", "shortest_distance_across_A": "The shortest distance between an atom of the substrate and one of the film.", "interface_dipole_eV": "How far joining raises the film's levels against the substrate's, from where a common vacuum level puts them.", "standard_errors": "Rough allowances for tied endings, a field in a slab, charge in r²SCAN's bands or a semimetal's gap on the k-mesh. They aren't statistical, and leave out the method's own error."}, "search": ["the learned potential PET-MAD, with D3's dispersion, relaxed 32 placings, and has a work of separation of 1.55 J/m² for this one", "SiGe ends, before relaxing and in one cell of its face, in SiGe, SiGe at 2.0 Å", "Zn ends, before relaxing and in one cell of its face, in Zn, Zn at 2.4 Å", "the far face of SiGe, away from the interface, is capped with hydrogen, which the count of atoms includes"], "other_endings": [], "bonding": "shortest distance across 2.41 Å (Zn–Si, the film's atom first); contacts within 1.17 times their covalent radii and 0.7 Å of both atoms' shortest: Zn–Si 4.6 per nm² at 2.41–2.49 Å, Zn–Ge 4.6 per nm² at 2.47–2.62 Å", "structure": {"cell_A": [[3.911, 5.53, 0.0], [-7.821, 5.53, 0.0], [0.0, 0.0, 48.0]], "symbols": "Ge Si Ge Si Ge Si Ge Si Ge Si Ge Si Ge Si Ge Si Ge Si Ge Si Ge Si Ge Si H H Ge Si Ge Si Ge Si Ge Si Ge Si Ge Si Ge Si Ge Si Ge Si Ge Si Ge Si Ge Si H H Ge Si Ge Si Ge Si Ge Si Ge Si Ge Si Ge Si Ge Si Ge Si Ge Si Ge Si Ge Si H H Zn Zn Zn Zn Zn Zn Zn Zn Zn Zn Zn Zn Zn Zn Zn Zn Zn Zn Zn Zn Zn Zn Zn Zn Zn Zn Zn Zn Zn Zn Zn Zn Zn Zn Zn Zn Zn Zn Zn Zn Zn Zn Zn Zn Zn Zn Zn Zn Zn Zn Zn Zn Zn Zn Zn", "substrate_atoms": 78, "positions_from_the_learned_potential_A": [[-1.95, 8.28, 7.84], [0.01, 6.93, 7.83], [-3.9, 5.53, 9.76], [-5.86, 4.15, 9.76], [-1.95, 8.3, 11.72], [-3.91, 6.91, 11.72], [-3.91, 5.53, 13.67], [-1.96, 9.68, 13.67], [-1.96, 8.3, 15.63], [-3.91, 6.91, 15.63], [-3.91, 11.06, 17.58], [-1.96, 9.68, 17.58], [-1.96, 8.3, 19.54], [-3.91, 6.91, 19.54], [-3.91, 5.53, 21.49], [-1.96, 9.68, 21.49], [-1.96, 8.3, 23.45], [-3.91, 6.91, 23.45], [-3.92, 5.52, 25.4], [-1.96, 9.68, 25.41], [-1.97, 8.28, 27.35], [-3.93, 6.91, 27.35], [-3.93, 5.51, 29.27], [-1.95, 9.61, 29.34], [-1.95, 9.17, 6.59], [0.01, 6.05, 6.62], [-5.86, 8.28, 7.84], [-3.9, 6.93, 7.83], [-7.81, 5.53, 9.76], [1.96, 4.15, 9.76], [-5.86, 8.3, 11.72], [0.0, 1.38, 11.72], [0.0, 0.0, 13.67], [1.96, 4.15, 13.67], [1.96, 2.77, 15.63], [0.0, 1.38, 15.63], [-0.0, 5.53, 17.58], [1.96, 4.15, 17.58], [-5.87, 8.3, 19.54], [-0.0, 1.38, 19.54], [0.0, 0.0, 21.49], [1.96, 4.15, 21.49], [-5.87, 8.3, 23.45], [-0.0, 1.38, 23.45], [3.9, 5.53, 25.42], [1.95, 4.13, 25.42], [1.93, 2.75, 27.39], [-0.02, 1.36, 27.4], [-3.92, 11.02, 29.37], [1.89, 4.04, 29.44], [1.96, 3.64, 6.59], [-3.9, 6.05, 6.62], [-1.95, 2.75, 7.84], [0.01, 1.4, 7.83], [0.01, 5.53, 9.76], [-1.95, 4.15, 9.76], [-1.95, 2.77, 11.72], [0.0, 6.91, 11.72], [-0.0, 5.53, 13.67], [-1.96, 4.15, 13.67], [-1.96, 2.77, 15.63], [-0.0, 6.91, 15.63], [-3.91, 5.53, 17.58], [-1.96, 4.15, 17.58], [-1.96, 2.77, 19.54], [0.0, 6.91, 19.54], [-0.0, 5.53, 21.49], [-1.96, 4.15, 21.49], [-1.96, 2.77, 23.45], [0.0, 6.91, 23.45], [0.01, 5.54, 25.4], [-1.95, 4.15, 25.4], [-1.93, 2.78, 27.37], [0.02, 6.95, 27.34], [0.02, 5.6, 29.31], [-1.93, 4.18, 29.32], [-1.95, 3.64, 6.59], [0.01, 0.52, 6.62], [-3.64, 4.61, 41.41], [-5.18, 4.47, 39.0], [-3.63, 4.63, 36.67], [-5.2, 4.52, 34.42], [-3.83, 4.12, 32.19], [0.62, 7.63, 41.41], [-0.92, 7.49, 39.0], [0.64, 7.65, 36.67], [-0.88, 7.56, 33.78], [0.39, 7.17, 31.26], [-1.51, 6.12, 41.41], [-3.05, 5.98, 39.0], [-1.49, 6.14, 36.67], [-3.06, 6.01, 34.32], [-1.75, 5.75, 32.01], [-0.8, 1.09, 41.41], [1.57, 6.48, 39.0], [-0.78, 1.11, 36.67], [1.61, 6.54, 33.99], [-0.97, 0.71, 31.67], [0.98, 5.12, 41.41], [-0.56, 4.98, 39.0], [1.0, 5.13, 36.67], [-0.52, 5.04, 34.43], [0.77, 4.66, 32.14], [-1.16, 3.61, 41.41], [-2.7, 3.47, 39.0], [-1.14, 3.63, 36.67], [-2.61, 3.45, 34.46], [-1.44, 3.19, 31.45], [-6.13, 5.62, 41.41], [-7.67, 5.48, 39.0], [-6.12, 5.64, 36.67], [-7.63, 5.61, 34.33], [-6.29, 5.29, 31.95], [-4.35, 9.64, 41.41], [1.93, 3.97, 39.0], [-4.34, 9.66, 36.67], [1.94, 3.97, 34.47], [-4.47, 9.21, 32.13], [1.33, 2.6, 41.41], [-0.21, 2.46, 39.0], [1.35, 2.62, 36.67], [-0.15, 2.53, 33.63], [1.2, 2.26, 31.1], [-1.87, 8.63, 41.41], [-3.41, 8.5, 39.0], [-1.85, 8.65, 36.67], [-3.37, 8.5, 34.43], [-2.03, 8.27, 31.36], [-4.0, 7.13, 41.41], [-5.54, 6.99, 39.0], [-3.98, 7.15, 36.67], [-5.48, 7.08, 33.68], [-4.13, 6.76, 31.37]], "relaxed_positions_A": [[-1.95, 8.28, 7.84], [0.01, 6.93, 7.83], [-3.9, 5.53, 9.76], [-5.86, 4.15, 9.76], [-1.95, 8.3, 11.72], [-3.91, 6.91, 11.72], [-3.91, 5.53, 13.67], [-1.96, 9.68, 13.67], [-1.96, 8.3, 15.63], [-3.91, 6.91, 15.63], [-3.91, 11.06, 17.58], [-1.96, 9.68, 17.58], [-1.96, 8.3, 19.54], [-3.91, 6.91, 19.54], [-3.91, 5.53, 21.49], [-1.96, 9.68, 21.49], [-1.96, 8.3, 23.45], [-3.91, 6.91, 23.45], [-3.92, 5.52, 25.39], [-1.96, 9.68, 25.4], [-1.97, 8.28, 27.33], [-3.93, 6.91, 27.34], [-3.94, 5.53, 29.28], [-1.95, 9.61, 29.32], [-1.95, 9.17, 6.59], [0.01, 6.05, 6.62], [-5.86, 8.28, 7.84], [-3.9, 6.93, 7.83], [-7.81, 5.53, 9.76], [1.96, 4.15, 9.76], [-5.86, 8.3, 11.72], [0.0, 1.38, 11.72], [0.0, 0.0, 13.67], [1.96, 4.15, 13.67], [1.96, 2.77, 15.63], [0.0, 1.38, 15.63], [0.0, 5.53, 17.58], [1.96, 4.15, 17.58], [-5.87, 8.3, 19.54], [0.0, 1.38, 19.54], [0.0, 0.0, 21.49], [1.96, 4.15, 21.49], [-5.87, 8.3, 23.45], [0.0, 1.38, 23.45], [3.9, 5.52, 25.42], [1.94, 4.14, 25.41], [1.93, 2.74, 27.36], [-0.02, 1.35, 27.4], [-3.94, 11.01, 29.4], [1.87, 4.02, 29.4], [1.96, 3.64, 6.59], [-3.9, 6.05, 6.62], [-1.95, 2.75, 7.84], [0.01, 1.4, 7.83], [0.01, 5.53, 9.76], [-1.95, 4.15, 9.76], [-1.95, 2.77, 11.72], [0.0, 6.91, 11.72], [0.0, 5.53, 13.67], [-1.96, 4.15, 13.67], [-1.96, 2.77, 15.63], [0.0, 6.91, 15.63], [-3.91, 5.53, 17.58], [-1.96, 4.15, 17.58], [-1.96, 2.77, 19.54], [0.0, 6.91, 19.54], [0.0, 5.53, 21.49], [-1.96, 4.15, 21.49], [-1.96, 2.77, 23.45], [0.0, 6.91, 23.45], [0.01, 5.54, 25.4], [-1.95, 4.16, 25.4], [-1.93, 2.79, 27.36], [0.02, 6.95, 27.32], [0.03, 5.62, 29.32], [-1.93, 4.2, 29.3], [-1.95, 3.64, 6.59], [0.01, 0.52, 6.62], [-3.65, 4.6, 41.47], [-5.19, 4.46, 39.06], [-3.63, 4.62, 36.74], [-5.21, 4.5, 34.46], [-3.83, 4.15, 32.24], [0.62, 7.61, 41.47], [-0.92, 7.47, 39.06], [0.63, 7.63, 36.74], [-0.87, 7.55, 33.87], [0.43, 7.2, 31.23], [-1.52, 6.1, 41.47], [-3.06, 5.97, 39.06], [-1.5, 6.12, 36.74], [-3.07, 5.99, 34.41], [-1.7, 5.77, 32.07], [-0.81, 1.08, 41.47], [1.56, 6.47, 39.06], [-0.79, 1.1, 36.74], [1.6, 6.51, 34.3], [-0.93, 0.76, 31.72], [0.97, 5.1, 41.47], [-0.57, 4.96, 39.06], [0.99, 5.12, 36.74], [-0.56, 5.0, 34.47], [0.81, 4.75, 32.22], [-1.16, 3.59, 41.47], [-2.7, 3.45, 39.06], [-1.14, 3.61, 36.74], [-2.64, 3.44, 34.52], [-1.42, 3.23, 31.45], [-6.14, 5.6, 41.47], [-7.68, 5.46, 39.06], [-6.12, 5.62, 36.74], [-7.66, 5.56, 34.35], [-6.24, 5.33, 31.94], [-4.36, 9.62, 41.47], [1.92, 3.95, 39.06], [-4.34, 9.64, 36.74], [1.93, 3.93, 34.54], [-4.45, 9.24, 32.24], [1.33, 2.59, 41.47], [-0.21, 2.45, 39.06], [1.34, 2.6, 36.74], [-0.16, 2.52, 33.65], [1.25, 2.33, 31.13], [-1.87, 8.62, 41.47], [-3.41, 8.48, 39.06], [-1.86, 8.64, 36.74], [-3.36, 8.47, 34.52], [-2.01, 8.29, 31.34], [-4.01, 7.11, 41.47], [-5.55, 6.97, 39.06], [-3.99, 7.13, 36.74], [-5.49, 7.05, 33.77], [-4.1, 6.82, 31.38]], "largest_force_eV_per_A": 0.029}, "notes_on_the_results": {"known_limit": "Against measurements of liquid metals on crystals with a gap, this method's works of separation did worse than predicting no change. They are those of ideal, clean faces, and can be many times the measured ones, above all on diamond, SiC and nitrides. Our DFT code often warns that a k-mesh, which is shifted off Γ, lacks the crystal's symmetry. For 107 bulk crystals with that warning, the HSE06 gaps were within 0.1 eV of VASP's. Its effect on the slabs is untested. ", "warnings": ["Alone, the slab of SiGe has states deep in its gap, as a face that isn't fully reconstructed does. Its bare levels, the dipole and the work may therefore be far from a real surface's, and so may the line-up where the crystals hardly bond.", "The Fermi level has reached r²SCAN's own valence band, whose carriers hold it back, so the barriers are less sure. The edges are read just behind the relaxed atoms."]}, "run_times": ["structure search with the learned potential PET-MAD and D3 (133 atoms): 199 s on 16 vCPUs (AMD EPYC).", "r²SCAN+rVV10 potentials and edges of a bulk crystal in our DFT code (2 atoms): 3 s on 16 vCPUs (AMD EPYC).", "HSE06 band edges of a bulk crystal in our DFT code (2 atoms): 4 s on 16 vCPUs (AMD EPYC).", "r²SCAN+rVV10 relaxation of a slab in our DFT code, 3 runs (55 to 133 atoms): 74 to 440 s each on 16 vCPUs (Intel Xeon).", "r²SCAN+rVV10 single point of a slab in our DFT code (133 atoms): 191 s on 60 vCPUs (Intel Xeon).", "r²SCAN+rVV10 single point of a slab in our DFT code, 2 runs (55 to 78 atoms): 57 to 82 s each on 16 vCPUs (AMD EPYC, Intel Xeon)."]}